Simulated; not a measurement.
{"formula": "RaLuSi4N7", "space_group": "P6_3mc", "property": "band gap", "method": {"name": "HSE06, without phonons or spin–orbit coupling, but for the values that name the coupling", "program": "dft", "known_error": "In our tests on crystals other than halides to which it gave 4 to 6 eV, HSE06 missed 14 measured band gaps by 0.4 eV on average, nearly always too narrow, and 28 edges of absorption by as much, either way."}, "notes": ["The change that spin–orbit coupling makes to the gap is from HSE06 made self-consistent with it.", "The remaining notes are on the crystal's structure and ground state.", "Nearly all the compounds of Ra from which the hull is built are copies of like elements' compounds, so a missing competing phase is likelier than usual."], "values": {"band_gap_eV": 4.31, "gap_type": "indirect", "valence_top_at": "M", "conduction_bottom_at": "Γ", "least_direct_gap_eV": 4.49, "least_direct_gap_at": "Γ", "band_gap_with_spin_orbit_eV": 4.31, "least_direct_gap_with_spin_orbit_eV": 4.49}, "structure": {"cell": {"a": 6.047, "c": 9.846}, "sites": [["Ra", "2b", "1/3", "2/3", 0], ["Lu", "2b", "1/3", "2/3", 0.3743], ["Si", "2a", 0, 0, 0.4522], ["Si", "6c", 0.1744, 0.8256, 0.6844], ["N", "2a", 0, 0, 0.2606], ["N", "6c", 0.1537, 0.8463, 0.5112], ["N", "6c", 0.4885, 0.5115, 0.7382]], "relaxed_in": "r²SCAN", "starting_structure": "a guess, made by putting other elements into another crystal's structure, with its cell estimated from like compounds, by learned potentials and a fit to DFT's volumes"}, "ground_state": {"method": "r²SCAN", "program": "dft", "energy_above_hull_meV_per_atom": 0, "band_gap_eV": 3.53, "band_gap_with_spin_orbit_eV": 3.53, "magnetic_order": "none"}, "run_times": {"this_property": ["HSE06 single point with band energies, 2 runs (26 atoms, 18 k-points): 20 s (bands at 1 k-point) and 26 s (bands at 2 k-points) on 32 vCPUs (Intel Xeon).", "HSE06+SOC single point with band energies (26 atoms, 18 k-points, bands at 1 k-point): 7.7 min on 32 vCPUs (Intel Xeon).", "Together these used 4.5 vCPU-hours."]}}